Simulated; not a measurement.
{"formula": "Ti2Mo3Si3", "space_group": "Ibam", "property": "plasma frequency and Fermi velocity", "method": {"name": "r²SCAN", "program": "The DFT code and BoltzTraP2 26.3.1", "known_error": "In our tests on 28 metals, its plasma frequencies missed the measured ones by 13% in the median and were mostly too high, most of all in the magnets Fe and FeSn, at 1.7 and 2.6 times the measured."}, "notes": ["BoltzTraP2 interpolated the bands from 1219 irreducible k-points. The sums over the Fermi surface are at 300 K, without spin–orbit coupling. The plasma frequency is Drude's, unscreened. All electrons are taken to have one mean free path λ, which isn't calculated. Correlations that make electrons heavier are left out."], "structure": {"cell": {"a": 9.719, "b": 9.671, "c": 4.937}, "sites": [["Ti", "8j", 0.0794, 0.2747, 0], ["Mo", "4a", 0, 0, 0.25], ["Mo", "8j", 0.2172, 0.5767, 0], ["Si", "4b", 0.5, 0, 0.25], ["Si", "8j", 0.1634, 0.835, 0]], "relaxed_in": "r²SCAN", "starting_structure": "a guess, made by putting other elements into another crystal's structure, and relaxing or resizing it with learned potentials"}, "values": {"plasma_frequency_eV": 2.31, "rms_fermi_velocity_1e5_m_per_s": 2.29, "resistivity_times_mean_free_path_1e-16_ohm_m2": 23.3, "lowest_plasma_frequency_eV": 2.13, "highest_plasma_frequency_eV": 2.47, "resistivity_times_mean_free_path_along_best_axis_1e-16_ohm_m2": 19.5, "resistivity_times_mean_free_path_along_worst_axis_1e-16_ohm_m2": 26.9}, "ground_state": {"method": "r²SCAN", "program": "dft", "energy_above_hull_meV_per_atom": 14, "magnetic_order": "none"}, "notes_on_the_results": {"notes": ["The plasma frequency is 2.47 eV along c, 2.31 along a and 2.13 along b, with a root mean square of 2.31. On their own k-mesh, these sums have 0.57 states per eV and atom at the Fermi level.", "The resistivity times λ is 19.5 × 10⁻¹⁶ Ω m² along c, 24.8 along a and 26.9 along b, with a harmonic mean of 23.3.", "The remaining notes are on the crystal's structure and ground state.", "The crystal lies 14 meV per atom above another structure of this formula, one from our own calculations in space group P1."]}, "run_times": {"this_property": ["r²SCAN single point with band energies, 7 runs (16 atoms, 180 k-points): from 9 s (bands at 59 k-points) to 45 s (bands at 1,219 k-points) on 16 vCPUs (AMD EPYC), summing to 2.9 min.", "BoltzTraP2, band interpolation and Boltzmann transport, 4 runs (16 atoms, 8 bands): from 2 s (59 irreducible k-points) to 7 s (1,219 irreducible k-points) on 4 vCPUs (Intel Xeon), summing to 15 s.", "Together these used 47 vCPU-minutes."]}}